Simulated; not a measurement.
{"property": "how strain changes a point defect's energies", "host": "β-Ga2O3", "formula": "Ga2O3", "defect": "Zn on a site of Ga paired with Zn on a site of Ga", "symbol": "Zn_Ga–Zn_Ga", "method": "Plane-wave PAW DFT, in a supercell of 170 sites with one k-point away from Γ, Gaussian smearing of 0.01 eV and no symmetry, at 0 K and without vibrations, dispersion or spin–orbit coupling. Each charge starts from its own lowest site, structure and spin, which a search of many sites, rebonded shapes and random moves had found in r²SCAN and HSE06, without strain and with an older build. HSE06 relaxed the atoms to 0.005 eV/Å without strain, and to 0.01 at each strain of the series. DD-r²SCAN and r²SCAN each moved the atoms again, without strain. Each method has its own lattice and elastic constants, and its cutoff's middle is 510 eV in HSE06, 570 eV in DD-r²SCAN and 570 eV in r²SCAN. DD-r²SCAN is a dielectric-dependent global hybrid on r²SCAN, whose 26.5% of exact exchange is the inverse of r²SCAN's optical permittivity. G₀W₀ gives only the slope of the host's gap, on r²SCAN's orbitals and lattice and among 4×2×2 k-points, and warned that its gap or screening isn't converged. Each relaxed cell was searched for lower electronic states, with an open shell's net spin held. A strained one starts from the unstrained structure and magnetic order, so another form may come lower under strain. Dipoles come from the stress less the perfect supercell's, averaged over the defect's own symmetry. Charged formation energies have Kumagai and Oba's correction, with r²SCAN's static permittivity and its slope in the strain. Their dipoles take the band edge's own slope, in place of the program's estimated offset.", "known_error": "Against measurements, and as a share of their mean size, HSE06 missed the volumes of 12 dopants in Si, Ge, GaAs and diamond by 20% on average, the pressure shifts of 16 levels in Si, Ge, GaAs and InP by 19%, and the traceless dipoles of 6 defects in Si and diamond by 26%, with every clear sign right. Most of those levels' shifts are largely the band's own. No other host was checked, and so no oxide or nitride.", "definitions": "Strain and stress are positive in tension. The conventional cell's a lies along x and its b in the plane of x and y, and tensors are listed as xx, yy, zz, yz, xz and xy. The elastic dipole is minus the formation energy's slope in the strain, with the atoms' chemical potentials fixed. The relaxation volume is that energy's slope in the pressure, where 1 Å³ is 6.24 meV/GPa. It's the crystal's change of volume at a fixed number of sites. An atom's listed neighbours are only its nearest, and may leave out bonds that are over about a tenth longer. A charged defect's values depend on where its electrons go, and have the Fermi level tied to the valence band's top unless they name the conduction band. Where a strain splits either edge, dipoles and slopes take its mean, while the series takes the highest valence state and the lowest conduction one. Under biaxial strain the crystal is a film on the named plane with a free face, and under uniaxial stress a bar along the named direction with free sides, both by linear elasticity. The values hold only for the printed form and its copies under the host's symmetry. Any form on an unlike site or along an unlike bond wasn't strained, though it can lie close in energy and have slopes of the other sign.", "notes": ["At the charge -2: In the search this pair lay above its separated parts at every Fermi level, so it isn't bound, and would last only while they can't move.", "By the search it can also take the charge +1, at which it wasn't strained.", "All the methods share a supercell and k-point that needn't have the host's symmetry. Where an unpaired electron has nearly equal orbitals to choose from, that can pick one or turn the dipole."], "host_crystal": {"space_group": "C2/m", "a_b_c_Å": {"HSE06": [12.279, 3.042, 5.808], "DD-r²SCAN": [12.163, 3.017, 5.77], "r²SCAN": [12.256, 3.04, 5.809]}, "β_in_HSE06_degrees": 103.8, "volume_per_atom_Å3": {"HSE06": 10.53, "DD-r²SCAN": 10.28, "r²SCAN": 10.51}, "bulk_modulus_GPa": {"HSE06": 181, "DD-r²SCAN": 197, "r²SCAN": 181}, "elastic_constants_in_HSE06_GPa": {"C11": 246, "C12": 127, "C13": 135, "C15": -19, "C22": 357, "C23": 81, "C25": 14, "C33": 358, "C35": 8, "C44": 52, "C46": 18, "C55": 76, "C66": 99}, "band_gap_eV": {"HSE06": 4.19, "DD-r²SCAN": 5.74, "r²SCAN": 3.02}, "gap_under_pressure_meV_per_GPa": {"HSE06": 46.3, "DD-r²SCAN": 44.7, "r²SCAN": 45.0, "G₀W₀": 53.8}, "dipole_to_add_per_unit_charge_for_the_conduction_band_in_HSE06_eV": [8.4, 7.8, 9.0, 0.0, -0.6, 0.0]}, "states": [{"charge": 0, "net_spin_μB": 0, "structure_in_HSE06": {"point_group_within_0.1_Å": "2", "in_words": "One Zn has 3 O at 1.88 to 1.92 Å and 1 O at 2.17 Å, and lies on a site of Ga, which in the perfect crystal has 4 neighbours at a mean 1.84 Å. A second has the same distances. The host's other largest moves are O by 0.69 Å and O by 0.67 Å.", "nearest_atoms_Å": ["Zn 0.81 0.00 1.65", "Zn -0.80 0.00 -1.64", "O 1.15 0.10 3.49", "O -1.15 0.10 -3.49", "O 0.35 -1.48 -1.34", "O -0.34 -1.49 1.36", "O 2.17 0.11 0.30", "O -2.16 0.12 -0.29", "O 0.16 1.71 -0.71", "O -0.16 1.71 0.71"]}, "Bader_charges_and_volumes_in_HSE06": "Zn +1.34 e and 10.4 Å³; Zn +1.34 e and 10.4 Å³; the perfect host's Ga +2.01 e and 7.7 Å³; the perfect host's O -1.34 e and 12.4 Å³", "elastic_dipole_eV": {"HSE06": [15.7, 8.3, 3.0, 0.0, 0.2, 0.0], "DD-r²SCAN": [16.3, 8.3, 3.4, 0.0, 0.4, 0.0], "r²SCAN": [14.8, 7.5, 2.8, 0.0, 0.5, 0.0]}, "relaxation_volume_Å3": {"HSE06": 9.0, "DD-r²SCAN": 8.6, "r²SCAN": 8.4}, "slopes_of_the_formation_energy": {"meV_per_%_of_biaxial_strain": {"(0 0 1)": {"HSE06": -222, "DD-r²SCAN": -226, "r²SCAN": -206}}, "meV_per_%_of_strain_under_uniaxial_stress": {"[1 0 0]": {"HSE06": -123, "DD-r²SCAN": -129, "r²SCAN": -118}}}}, {"charge": -1, "net_spin_μB": 1, "structure_in_HSE06": {"point_group_within_0.04_Å": "m", "in_words": "One Zn has 4 O at 1.89 to 1.99 Å, and lies on a site of Ga, which in the perfect crystal has 4 neighbours at a mean 1.84 Å. A second has the same distances. The largest moments, in μB, are 0.79 on O.", "nearest_atoms_Å": ["Zn 0.00 1.58 0.00", "Zn 0.00 -1.58 0.00", "O -0.41 1.52 -1.84", "O -0.41 -1.51 -1.84", "O -1.34 1.52 1.39", "O -1.34 -1.53 1.39", "O 1.13 -3.10 0.33", "O 1.13 3.10 0.32", "O 1.14 0.00 0.41"]}, "Bader_charges_and_volumes_in_HSE06": "Zn +1.35 e and 10.0 Å³; Zn +1.35 e and 10.0 Å³", "elastic_dipole_eV": {"HSE06": [9.5, 6.3, 6.7, 0.0, -0.3, 0.0], "DD-r²SCAN": [9.7, 6.1, 7.6, 0.0, -0.4, 0.0], "r²SCAN": [8.4, 5.4, 5.2, 0.0, 0.0, 0.0]}, "relaxation_volume_Å3": {"HSE06": 6.9, "DD-r²SCAN": 6.5, "r²SCAN": 5.9}, "relaxation_volume_with_the_Fermi_level_at_the_conduction_band_Å3": {"HSE06": -0.5, "DD-r²SCAN": -0.6, "r²SCAN": -1.3}, "slopes_of_the_formation_energy": {"meV_per_%_of_biaxial_strain": {"(0 0 1)": {"HSE06": -116, "DD-r²SCAN": -109, "r²SCAN": -106}}, "meV_per_%_of_strain_under_uniaxial_stress": {"[1 0 0]": {"HSE06": -54, "DD-r²SCAN": -53, "r²SCAN": -51}}}}, {"charge": -2, "net_spin_μB": 0, "structure_in_HSE06": {"point_group_within_0.1_Å": "2/m", "in_words": "One Zn has 4 O at 1.92 to 1.96 Å, and lies on a site of Ga, which in the perfect crystal has 4 neighbours at a mean 1.84 Å. A second has the same distances.", "nearest_atoms_Å": ["Zn 0.70 0.00 1.64", "Zn -0.69 0.00 -1.63", "O 0.37 1.59 -1.38", "O -0.36 1.58 1.37", "O 0.37 -1.58 -1.36", "O -0.36 -1.59 1.38", "O 1.19 0.00 3.51", "O -1.18 0.00 -3.50", "O 2.12 0.00 0.29", "O -2.11 0.00 -0.29"]}, "Bader_charges_and_volumes_in_HSE06": "Zn +1.34 e and 10.0 Å³; Zn +1.34 e and 10.0 Å³", "elastic_dipole_eV": {"HSE06": [7.2, 7.0, 8.0, 0.0, -1.3, 0.0], "DD-r²SCAN": [7.4, 6.9, 8.2, 0.0, -1.4, 0.0], "r²SCAN": [7.1, 6.5, 7.1, 0.0, -0.8, 0.0]}, "relaxation_volume_Å3": {"HSE06": 6.5, "DD-r²SCAN": 6.0, "r²SCAN": 6.1}, "relaxation_volume_with_the_Fermi_level_at_the_conduction_band_Å3": {"HSE06": -8.4, "DD-r²SCAN": -8.3, "r²SCAN": -8.3}, "slopes_of_the_formation_energy": {"meV_per_%_of_biaxial_strain": {"(0 0 1)": {"HSE06": -92, "DD-r²SCAN": -89, "r²SCAN": -91}}, "meV_per_%_of_strain_under_uniaxial_stress": {"[1 0 0]": {"HSE06": -22, "DD-r²SCAN": -22, "r²SCAN": -26}}}}], "levels": [{"transition": "(0/-1)", "notes": ["These charges' lowest forms are different centres, on unlike sites, along unlike axes or with their parts exchanged. So this level and its shifts hold only if the defect can move from one to the other."], "above_the_valence_band_eV": {"HSE06": 1.34, "DD-r²SCAN": 1.69, "r²SCAN": 0.17}, "growth_of_its_distance_from_the_valence_band_meV_per_GPa": {"HSE06": -13, "DD-r²SCAN": -13, "r²SCAN": -16}, "growth_of_its_distance_from_the_conduction_band_meV_per_GPa": {"HSE06": 59, "DD-r²SCAN": 57, "r²SCAN": 61}}, {"transition": "(-1/-2)", "notes": ["These charges' lowest forms are different centres, on unlike sites, along unlike axes or with their parts exchanged. So this level and its shifts hold only if the defect can move from one to the other."], "above_the_valence_band_eV": {"HSE06": 1.71, "DD-r²SCAN": 2.5, "r²SCAN": 0.99}, "growth_of_its_distance_from_the_valence_band_meV_per_GPa": {"HSE06": -3, "DD-r²SCAN": -3, "r²SCAN": 1}, "growth_of_its_distance_from_the_conduction_band_meV_per_GPa": {"HSE06": 49, "DD-r²SCAN": 48, "r²SCAN": 44}}], "agreement_of_the_methods": "Each of the defect's volumes and slopes has 3 methods. Of the 14 that aren't close to zero, they agree on every sign, and their range is a median 9% of the largest size. They agree on the order of the charges' volumes.", "series_in_HSE06": {"hydrostatic_pressure": {"volume_change_%": [-1.5, 0.0, 1.5], "pressure_GPa": [2.8, 0.0, -2.63], "band_gap_eV": [4.316, 4.19, 4.065], "charge_0": {"change_in_formation_energy_meV": [151, 0, -152], "mean_distance_from_Zn_to_its_3_nearest_O_Å": [1.891, 1.899, 1.909]}, "charge_-1": {"change_in_formation_energy_meV": [116, 0, -118], "mean_distance_from_Zn_to_its_4_nearest_O_Å": [1.924, 1.934, 1.943]}, "charge_-2": {"change_in_formation_energy_meV": [108, 0, -112], "mean_distance_from_Zn_to_its_4_nearest_O_Å": [1.925, 1.935, 1.944]}, "(0/-1)_between_different_centres_above_the_valence_band_eV": [1.301, 1.336, 1.37], "(-1/-2)_between_different_centres_above_the_valence_band_eV": [1.704, 1.711, 1.718]}, "biaxial_strain_on_(0 0 1)": {"strain_%": [-2.0, -1.0, 0.0, 1.0, 2.0], "stress_GPa": [-7.17, -3.62, 0.0, 3.62, 7.17], "volume_change_per_unit_strain": 1.39, "band_gap_eV": [4.386, 4.293, 4.19, 4.038, 3.861], "rise_of_the_valence_top_beyond_its_mean_slope_meV": [-2, -1, 0, 41, 98], "charge_0": {"change_in_formation_energy_meV": [419, 216, 0, -229, -473], "mean_distance_from_Zn_to_its_3_nearest_O_Å": [1.889, 1.893, 1.899, 1.906, 1.913]}, "charge_-1": {"change_in_formation_energy_meV": [192, 108, 0, -166, -363], "mean_distance_from_Zn_to_its_4_nearest_O_Å": [1.922, 1.927, 1.934, 1.941, 1.95]}, "charge_-2": {"change_in_formation_energy_meV": [155, 87, 0, -183, -405], "mean_distance_from_Zn_to_its_4_nearest_O_Å": [1.92, 1.927, 1.935, 1.944, 1.953]}, "(0/-1)_between_different_centres_above_the_valence_band_eV": [1.109, 1.228, 1.336, 1.4, 1.446], "(-1/-2)_between_different_centres_above_the_valence_band_eV": [1.674, 1.691, 1.711, 1.695, 1.67]}, "uniaxial_stress_along_[1 0 0]": {"strain_%": [-1.0, 0.0, 1.0], "stress_GPa": [-1.6, 0.0, 1.59], "volume_change_per_unit_strain": 0.39, "band_gap_eV": [4.221, 4.19, 4.157], "charge_0": {"change_in_formation_energy_meV": [123, 0, -124], "mean_distance_from_Zn_to_its_3_nearest_O_Å": [1.897, 1.899, 1.902]}, "charge_-1": {"change_in_formation_energy_meV": [52, 0, -57], "mean_distance_from_Zn_to_its_4_nearest_O_Å": [1.932, 1.934, 1.935]}, "charge_-2": {"change_in_formation_energy_meV": [21, 0, -28], "mean_distance_from_Zn_to_its_4_nearest_O_Å": [1.933, 1.935, 1.937]}, "(0/-1)_between_different_centres_above_the_valence_band_eV": [1.266, 1.336, 1.403], "(-1/-2)_between_different_centres_above_the_valence_band_eV": [1.68, 1.711, 1.741]}}, "run_times": ["HSE06 relaxation and search for lower states of the perfect supercell, in the DFT code (170 atoms): 29 s on one H200.", "HSE06 relaxation and search for lower states, in the DFT code, 3 runs (170 atoms): 32 to 34 s each on one H100.", "HSE06 relaxations and searches for lower states under strain of the perfect supercell, in the DFT code, 2 runs (170 atoms): 53 to 57 s each on one H200.", "HSE06 relaxations and searches for lower states under strain of the perfect supercell, in the DFT code (170 atoms): 91 s on one H100.", "HSE06 relaxations and searches for lower states under strain, in the DFT code, 3 runs (170 atoms): 177 to 211 s each on one H100.", "DD-r²SCAN relaxation and search for lower states of the perfect supercell, in the DFT code (170 atoms): 42 s on one H200.", "DD-r²SCAN relaxation and search for lower states, in the DFT code, 3 runs (170 atoms): 39 to 48 s each on one H100.", "r²SCAN relaxation and search for lower states of the perfect supercell, in the DFT code (170 atoms): 139 s on 8 vCPUs (AMD EPYC).", "r²SCAN relaxation and search for lower states, in the DFT code, 3 runs (170 atoms): 194 to 363 s each on 8 vCPUs (AMD EPYC 9755)."]}